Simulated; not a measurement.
{"material": "Fm-3m Li₂Te(110) on I4₁/a HfGeO₄(112)", "family": "junctions of semiconductors and insulators", "design": {"substrate": "HfGeO4", "film": "Li2Te", "fit": 1}, "method": "One abrupt interface between two stoichiometric slabs in vacuum, at 0 K, with the film strained to the substrate. Indices are on the axes of each space group's standard setting. Each crystal was relaxed beforehand in r²SCAN+rVV10 in VASP. The learned potential PET-MAD ranked its faces and endings, and with D3 chose the arrangement, and but for magnetic metals and some other magnets set the film's thinning and inner displacements and each slab's far face, which DFT holds as they are. r²SCAN+rVV10 in our DFT code (PAW, 480 eV, dipole correction) relaxed up to 6 Å on each side of the interface, and the same atoms of each slab alone, for up to three pairs of endings. The values are those of the pair with the highest work of separation less the cost of its two cuts, which is the potential's less what the bare slabs gain in DFT. Band edges are those of the unstrained bulk crystals in HSE06, plus any spin–orbit shift from r²SCAN in VASP, lined up by the atoms' potentials in each slab's middle, and followed to the interface along any field there.", "check_against_measurements": {"summary": "The valence offsets were compared with published measurements on 103 pairs, whatever face was measured, and the conduction offsets on 40, many of them derived from measured gaps. They were 0.91 and 0.93 eV off (root mean square). Half of the valence offsets were within 0.38 eV, but 19 missed by over 1 eV, and the worst by 3.9 eV. Sorted afterwards, those with a face that is said to be made neutral by a partly filled plane, or with a warning of a field, did no better than predicting no change, and those with a gap of over 6 eV were about 1.2 eV off. The work and the dipole are unchecked. About a fifth of the library was added after this comparison: most of its magnets, ordered alloys and semimetals, every crystal of over 24 atoms, and those with Pr, Nd or a noble gas.", "properties": {"valence offset": {"bar": "missed, with a mean error in a change of 0.92 eV, against a bar of 0.35 and 1.76 for predicting no change", "least_change_taken_as_resolved": "0.95 eV"}, "conduction offset": {"bar": "missed, with a mean error in a change of 0.70 eV, against a bar of 0.35 and 1.42 for predicting no change", "least_change_taken_as_resolved": "0.95 eV"}}}, "known_limit": "Our DFT code often warns that a k-mesh, which is shifted off Γ, lacks the crystal's symmetry. For 107 bulk crystals with that warning, the HSE06 gaps were within 0.1 eV of VASP's. Its effect on the slabs is untested.", "warnings": ["Nothing tests how far the two crystals would react in time, or whether this interface could be grown. Other faces, endings or oxygen contents can give very different values."], "substrate": {"formula": "HfGeO4", "space_group": "I4_1/a", "lattice_lengths_A": [4.846, 4.846, 10.453], "face": "(112)", "cells_in_the_ending": 1, "outer_planes_before_relaxing": "O, O₂ at 0.4 Å, Hf₂Ge₂O at 1.1 Å, O at 1.3 Å", "on_the_relaxed_bare_face": "each element's outermost atom lies at a depth of 0.0 Å for O, 1.0 Å for Ge and 1.0 Å for Hf", "hse06_gap_eV": 6.24, "r2scan_rvv10_gap_without_spin_orbit_coupling_eV": 5.04, "spin_orbit_coupling_included": true, "bare_ionisation_energy_eV": 9.08, "bare_electron_affinity_eV": 2.83}, "film": {"formula": "Li2Te", "space_group": "Fm-3m", "lattice_lengths_A": [6.484, 6.484, 6.484], "face": "(110)", "cells_in_the_ending": 1, "outer_planes_before_relaxing": "Li₂Te, Li₂Te at 2.3 Å", "on_the_relaxed_bare_face": "each element's outermost atom lies at a depth of 0.0 Å for Te and 0.2 Å for Li", "note": "The lattice lengths are the unstrained crystal's, and the bare levels the strained film's.", "hse06_gap_eV": 2.92, "r2scan_rvv10_gap_without_spin_orbit_coupling_eV": 2.86, "spin_orbit_coupling_included": true, "bare_ionisation_energy_eV": 5.3, "bare_electron_affinity_eV": 2.38}, "fit": "3 cells of Li₂Te(110) on 2 of HfGeO₄(112), with [001] along [11-1], in 85.7 Å² and 240 atoms; the film is strained by −0.4% and −3.6% in the plane and +1.3% along its normal", "values": {"valence_offset_eV": 2.34, "conduction_offset_eV": -0.98, "work_of_separation_J_per_m2": 1.03, "shortest_distance_across_A": 1.81, "interface_dipole_eV": -1.44, "alignment": "straddling (type I), with the lower conduction edge in Li₂Te and the higher valence edge in Li₂Te"}, "standard_errors": {}, "definitions": {"valence_offset_eV": "The film's valence edge less the substrate's.", "conduction_offset_eV": "The film's conduction edge less the substrate's.", "work_of_separation_J_per_m2": "The energy to part the interface into two relaxed slabs, with the film still strained.", "shortest_distance_across_A": "The shortest distance between an atom of the substrate and one of the film.", "interface_dipole_eV": "How far joining raises the film's levels against the substrate's, from where a common vacuum level puts them."}, "search": ["the learned potential PET-MAD, with D3's dispersion, relaxed 32 placings, and has a work of separation of 1.01 J/m² for this one", "HfGeO₄ ends, before relaxing and in one cell of its face, in O, O₂ at 0.4 Å, Hf₂Ge₂O at 1.1 Å, O at 1.3 Å", "Li₂Te ends, before relaxing and in one cell of its face, in Li₂Te, Li₂Te at 2.3 Å"], "other_endings": [], "bonding": "shortest distance across 1.81 Å (Li–O, the film's atom first); contacts within 1.17 times their covalent radii and 0.7 Å of both atoms' shortest: Li–O 8.2 per nm² at 1.81–2.04 Å, Te–Ge 2.3 per nm² at 2.71–2.75 Å, Te–Hf 1.2 per nm² at 3.03 Å", "structure": {"cell_A": [[6.249, 0.0, 0.0], [0.0, 13.705, 0.0], [0.0, 0.0, 50.4]], "symbols": "O O O O Hf Hf Ge Ge O O O O O O O O Hf Hf Ge Ge O O O O O O O O Hf Hf Ge Ge O O O O O O O O Hf Hf Ge Ge O O O O O O O O Hf Hf Ge Ge O O O O O O O O Hf Hf Ge Ge O O O O O O O O Hf Hf Ge Ge O O O O O O O O Hf Hf Ge Ge O O O O O O O O Hf Hf Ge Ge O O O O O O O O Hf Hf Ge Ge O O O O O O O O Hf Hf Ge Ge O O O O O O O O Hf Hf Ge Ge O O O O O O O O Hf Hf Ge Ge O O O O O O O O Hf Hf Ge Ge O O O O Li Li Te Li Li Te Li Li Te Li Li Te Li Li Te Li Li Te Li Li Te Li Li Te Li Li Te Li Li Te Li Li Te Li Li Te Li Li Te Li Li Te Li Li Te Li Li Te Li Li Te Li Li Te Li Li Te Li Li Te Li Li Te Li Li Te Li Li Te Li Li Te", "substrate_atoms": 168, "positions_from_the_learned_potential_A": [[2.7, 5.78, 6.59], [2.47, 1.77, 7.03], [4.71, 3.28, 6.86], [5.19, 0.23, 7.21], [4.27, 5.14, 7.63], [1.33, 13.59, 7.7], [4.27, 1.76, 7.58], [1.38, 3.24, 7.78], [0.43, 4.76, 7.57], [0.53, 1.87, 8.44], [2.75, 3.93, 8.6], [3.03, 6.62, 8.86], [4.4, 2.03, 9.38], [4.7, 4.81, 9.74], [0.51, 6.57, 9.72], [0.87, 3.6, 10.36], [6.18, 1.69, 10.52], [3.12, 3.42, 10.58], [6.22, 5.1, 10.56], [3.1, 0.02, 10.59], [2.16, 1.51, 10.76], [2.57, 5.35, 11.31], [4.66, 0.34, 11.35], [4.88, 3.1, 11.68], [0.09, 5.47, 12.29], [0.31, 1.39, 12.63], [2.4, 3.23, 12.67], [2.76, 0.2, 13.22], [1.86, 5.14, 13.42], [4.98, -0.0, 13.42], [1.86, 1.71, 13.42], [4.98, 3.43, 13.42], [4.08, 4.94, 13.62], [4.44, 1.91, 14.17], [0.29, 3.75, 14.21], [0.51, 6.53, 14.55], [1.97, 2.04, 15.16], [2.19, 4.81, 15.49], [4.28, 6.65, 15.54], [4.64, 3.63, 16.09], [3.74, 1.71, 16.29], [0.61, 3.43, 16.29], [3.74, 5.14, 16.29], [0.61, -0.0, 16.29], [5.96, 1.51, 16.49], [0.07, 5.34, 17.03], [2.17, 0.33, 17.08], [2.38, 3.1, 17.41], [3.85, 5.47, 18.02], [4.07, 1.39, 18.36], [6.16, 3.23, 18.41], [0.27, 0.2, 18.95], [5.62, 5.14, 19.15], [2.49, -0.0, 19.15], [5.62, 1.71, 19.15], [2.49, 3.43, 19.15], [1.59, 4.94, 19.35], [1.95, 1.91, 19.9], [4.04, 3.75, 19.94], [4.26, 6.53, 20.28], [5.74, 2.05, 20.89], [5.95, 4.8, 21.24], [1.81, 6.64, 21.28], [2.18, 3.63, 21.84], [1.27, 1.72, 22.02], [4.39, 3.43, 22.04], [1.26, 5.13, 21.99], [4.38, 0.03, 22.0], [3.48, 1.53, 22.22], [3.85, 5.36, 22.86], [5.92, 0.36, 22.79], [6.16, 3.08, 23.18], [1.35, 5.42, 23.73], [1.65, 1.31, 24.12], [3.71, 3.19, 24.32], [4.06, 0.17, 24.73], [3.05, 5.21, 24.98], [0.06, 0.06, 24.84], [3.13, 1.69, 25.08], [0.07, 3.47, 24.91], [5.38, 4.98, 25.15], [5.84, 1.96, 25.75], [1.62, 3.7, 25.72], [1.58, 6.47, 26.0], [2.7, 12.64, 6.59], [2.47, 8.62, 7.03], [4.71, 10.13, 6.86], [5.19, 7.08, 7.21], [4.27, 12.0, 7.63], [1.33, 6.74, 7.7], [4.27, 8.61, 7.58], [1.38, 10.1, 7.78], [0.43, 11.62, 7.57], [0.53, 8.72, 8.44], [2.75, 10.78, 8.6], [3.03, 13.47, 8.86], [4.4, 8.88, 9.38], [4.7, 11.66, 9.74], [0.51, 13.42, 9.72], [0.87, 10.45, 10.36], [6.18, 8.54, 10.52], [3.12, 10.28, 10.58], [6.22, 11.95, 10.56], [3.1, 6.87, 10.59], [2.16, 8.36, 10.76], [2.57, 12.2, 11.31], [4.66, 7.19, 11.35], [4.88, 9.95, 11.68], [0.09, 12.32, 12.29], [0.31, 8.24, 12.63], [2.4, 10.08, 12.67], [2.76, 7.05, 13.22], [1.86, 11.99, 13.42], [4.98, 6.85, 13.42], [1.86, 8.57, 13.42], [4.98, 10.28, 13.42], [4.08, 11.79, 13.62], [4.44, 8.77, 14.17], [0.29, 10.61, 14.21], [0.51, 13.38, 14.55], [1.97, 8.89, 15.16], [2.19, 11.67, 15.49], [4.28, 13.51, 15.54], [4.64, 10.48, 16.09], [3.74, 8.57, 16.29], [0.61, 10.28, 16.29], [3.74, 11.99, 16.29], [0.61, 6.85, 16.29], [5.96, 8.37, 16.49], [0.07, 12.19, 17.03], [2.17, 7.18, 17.08], [2.38, 9.95, 17.41], [3.85, 12.32, 18.02], [4.07, 8.24, 18.36], [6.16, 10.08, 18.41], [0.27, 7.05, 18.95], [5.62, 11.99, 19.15], [2.49, 6.85, 19.15], [5.62, 8.57, 19.15], [2.49, 10.28, 19.15], [1.59, 11.79, 19.35], [1.95, 8.77, 19.9], [4.04, 10.61, 19.94], [4.26, 13.38, 20.28], [5.74, 8.91, 20.89], [5.93, 11.64, 21.21], [1.8, 13.51, 21.25], [2.16, 10.48, 21.84], [1.26, 8.56, 22.0], [4.38, 10.25, 22.02], [1.24, 11.98, 21.9], [4.34, 6.84, 22.01], [3.48, 8.37, 22.2], [3.85, 12.21, 22.78], [5.91, 7.18, 22.76], [6.1, 9.95, 23.21], [1.25, 12.31, 23.62], [1.62, 8.19, 24.02], [3.75, 10.07, 24.24], [3.98, 7.16, 24.92], [2.95, 12.01, 24.71], [0.05, 6.86, 24.79], [2.98, 8.67, 25.07], [6.16, 10.22, 24.96], [5.34, 11.77, 25.5], [5.88, 8.68, 25.8], [1.58, 10.48, 25.5], [1.59, 13.04, 25.94], [1.8, 5.2, 43.61], [5.24, 5.2, 43.61], [0.4, 7.49, 43.81], [5.12, 7.48, 41.48], [1.92, 7.49, 41.49], [3.52, 5.2, 41.47], [1.97, 5.2, 39.16], [5.08, 5.2, 39.16], [0.4, 7.49, 39.16], [5.09, 7.49, 36.84], [1.96, 7.49, 36.83], [3.52, 5.2, 36.83], [1.97, 5.2, 34.51], [5.08, 5.2, 34.51], [0.4, 7.49, 34.51], [5.09, 7.49, 32.19], [1.96, 7.49, 32.19], [3.52, 5.2, 32.19], [2.08, 5.19, 29.91], [5.25, 5.2, 30.07], [0.44, 7.49, 29.96], [5.33, 7.86, 27.47], [2.03, 7.07, 27.64], [3.89, 5.19, 27.91], [1.8, 9.77, 43.61], [5.24, 9.77, 43.61], [0.4, 12.05, 43.81], [5.12, 12.05, 41.48], [1.92, 12.06, 41.49], [3.52, 9.77, 41.47], [1.97, 9.77, 39.16], [5.08, 9.77, 39.16], [0.4, 12.06, 39.16], [5.09, 12.06, 36.84], [1.96, 12.06, 36.83], [3.52, 9.77, 36.83], [1.97, 9.77, 34.51], [5.08, 9.77, 34.51], [0.4, 12.06, 34.51], [5.09, 12.06, 32.19], [1.96, 12.06, 32.19], [3.52, 9.77, 32.19], [1.84, 9.77, 29.91], [5.09, 9.68, 29.9], [0.26, 12.05, 29.77], [4.79, 12.05, 27.37], [1.39, 11.61, 27.13], [3.36, 9.6, 27.67], [1.8, 0.63, 43.61], [5.24, 0.64, 43.61], [0.4, 2.92, 43.81], [5.12, 2.92, 41.48], [1.92, 2.92, 41.49], [3.52, 0.63, 41.47], [1.97, 0.63, 39.16], [5.08, 0.64, 39.16], [0.4, 2.92, 39.16], [5.09, 2.92, 36.84], [1.96, 2.92, 36.83], [3.52, 0.63, 36.83], [1.97, 0.63, 34.51], [5.08, 0.64, 34.51], [0.4, 2.92, 34.51], [5.09, 2.92, 32.19], [1.96, 2.92, 32.19], [3.52, 0.63, 32.19], [1.82, 0.64, 29.86], [5.1, 0.75, 29.87], [0.45, 2.94, 29.97], [5.31, 2.73, 27.48], [1.95, 3.37, 27.52], [3.36, 0.98, 27.7]], "relaxed_positions_A": [[2.7, 5.78, 6.59], [2.47, 1.77, 7.03], [4.71, 3.28, 6.86], [5.19, 0.23, 7.21], [4.27, 5.14, 7.63], [1.33, 13.59, 7.7], [4.27, 1.76, 7.58], [1.38, 3.24, 7.78], [0.43, 4.76, 7.57], [0.53, 1.87, 8.44], [2.75, 3.93, 8.6], [3.03, 6.62, 8.86], [4.4, 2.03, 9.38], [4.7, 4.81, 9.74], [0.51, 6.57, 9.72], [0.87, 3.6, 10.36], [6.18, 1.69, 10.52], [3.12, 3.42, 10.58], [6.22, 5.1, 10.56], [3.1, 0.02, 10.59], [2.16, 1.51, 10.76], [2.57, 5.35, 11.31], [4.66, 0.34, 11.35], [4.88, 3.1, 11.68], [0.09, 5.47, 12.29], [0.31, 1.39, 12.63], [2.4, 3.23, 12.67], [2.76, 0.2, 13.22], [1.86, 5.14, 13.42], [4.98, 0.0, 13.42], [1.86, 1.71, 13.42], [4.98, 3.43, 13.42], [4.08, 4.94, 13.62], [4.44, 1.91, 14.17], [0.29, 3.75, 14.21], [0.51, 6.53, 14.55], [1.97, 2.04, 15.16], [2.19, 4.81, 15.49], [4.28, 6.65, 15.54], [4.64, 3.63, 16.09], [3.74, 1.71, 16.29], [0.61, 3.43, 16.29], [3.74, 5.14, 16.29], [0.61, 0.0, 16.29], [5.96, 1.51, 16.49], [0.07, 5.34, 17.03], [2.17, 0.33, 17.08], [2.38, 3.1, 17.41], [3.85, 5.47, 18.02], [4.07, 1.39, 18.36], [6.16, 3.23, 18.41], [0.27, 0.2, 18.95], [5.62, 5.14, 19.15], [2.49, 0.0, 19.15], [5.62, 1.71, 19.15], [2.49, 3.43, 19.15], [1.59, 4.94, 19.35], [1.95, 1.91, 19.9], [4.04, 3.75, 19.94], [4.26, 6.53, 20.28], [5.74, 2.05, 20.89], [5.94, 4.8, 21.23], [1.8, 6.64, 21.27], [2.17, 3.63, 21.83], [1.26, 1.72, 22.03], [4.38, 3.43, 22.07], [1.25, 5.13, 22.0], [4.37, 0.02, 22.01], [3.47, 1.53, 22.2], [3.84, 5.36, 22.84], [5.92, 0.35, 22.78], [6.16, 3.08, 23.18], [1.34, 5.42, 23.72], [1.63, 1.31, 24.11], [3.69, 3.19, 24.29], [4.05, 0.18, 24.7], [3.04, 5.21, 24.98], [0.04, 0.05, 24.84], [3.11, 1.69, 25.08], [0.06, 3.47, 24.92], [5.37, 4.98, 25.13], [5.83, 1.96, 25.75], [1.63, 3.7, 25.72], [1.57, 6.46, 25.99], [2.7, 12.64, 6.59], [2.47, 8.62, 7.03], [4.71, 10.13, 6.86], [5.19, 7.08, 7.21], [4.27, 12.0, 7.63], [1.33, 6.74, 7.7], [4.27, 8.61, 7.58], [1.38, 10.1, 7.78], [0.43, 11.62, 7.57], [0.53, 8.72, 8.44], [2.75, 10.78, 8.6], [3.03, 13.47, 8.86], [4.4, 8.88, 9.38], [4.7, 11.66, 9.74], [0.51, 13.42, 9.72], [0.87, 10.45, 10.36], [6.18, 8.54, 10.52], [3.12, 10.28, 10.58], [6.22, 11.95, 10.56], [3.1, 6.87, 10.59], [2.16, 8.36, 10.76], [2.57, 12.2, 11.31], [4.66, 7.19, 11.35], [4.88, 9.95, 11.68], [0.09, 12.32, 12.29], [0.31, 8.24, 12.63], [2.4, 10.08, 12.67], [2.76, 7.05, 13.22], [1.86, 11.99, 13.42], [4.98, 6.85, 13.42], [1.86, 8.57, 13.42], [4.98, 10.28, 13.42], [4.08, 11.79, 13.62], [4.44, 8.77, 14.17], [0.29, 10.61, 14.21], [0.51, 13.38, 14.55], [1.97, 8.89, 15.16], [2.19, 11.67, 15.49], [4.28, 13.51, 15.54], [4.64, 10.48, 16.09], [3.74, 8.57, 16.29], [0.61, 10.28, 16.29], [3.74, 11.99, 16.29], [0.61, 6.85, 16.29], [5.96, 8.37, 16.49], [0.07, 12.19, 17.03], [2.17, 7.18, 17.08], [2.38, 9.95, 17.41], [3.85, 12.32, 18.02], [4.07, 8.24, 18.36], [6.16, 10.08, 18.41], [0.27, 7.05, 18.95], [5.62, 11.99, 19.15], [2.49, 6.85, 19.15], [5.62, 8.57, 19.15], [2.49, 10.28, 19.15], [1.59, 11.79, 19.35], [1.95, 8.77, 19.9], [4.04, 10.61, 19.94], [4.26, 13.38, 20.28], [5.73, 8.91, 20.88], [5.92, 11.64, 21.2], [1.79, 13.51, 21.24], [2.15, 10.48, 21.83], [1.25, 8.56, 22.02], [4.37, 10.24, 22.03], [1.23, 11.98, 21.91], [4.34, 6.84, 22.02], [3.47, 8.37, 22.18], [3.83, 12.21, 22.77], [5.91, 7.18, 22.76], [6.08, 9.95, 23.21], [1.25, 12.31, 23.62], [1.61, 8.19, 24.03], [3.72, 10.08, 24.21], [3.96, 7.16, 24.88], [2.95, 12.02, 24.72], [0.03, 6.86, 24.8], [2.97, 8.68, 25.08], [6.15, 10.22, 24.97], [5.31, 11.77, 25.48], [5.85, 8.68, 25.8], [1.58, 10.48, 25.49], [1.57, 13.03, 25.94], [1.79, 5.2, 43.67], [5.23, 5.2, 43.66], [0.38, 7.48, 43.87], [5.1, 7.48, 41.54], [1.9, 7.48, 41.55], [3.51, 5.2, 41.53], [1.95, 5.2, 39.22], [5.07, 5.2, 39.21], [0.39, 7.48, 39.21], [5.08, 7.48, 36.89], [1.94, 7.48, 36.89], [3.51, 5.2, 36.89], [1.95, 5.2, 34.57], [5.07, 5.2, 34.57], [0.39, 7.48, 34.57], [5.08, 7.48, 32.25], [1.94, 7.48, 32.25], [3.51, 5.2, 32.25], [2.1, 5.18, 29.95], [5.24, 5.19, 30.14], [0.44, 7.48, 29.97], [5.36, 7.9, 27.52], [2.01, 7.0, 27.66], [3.94, 5.18, 27.88], [1.79, 9.77, 43.67], [5.23, 9.77, 43.66], [0.38, 12.05, 43.87], [5.1, 12.05, 41.54], [1.9, 12.05, 41.55], [3.51, 9.77, 41.53], [1.95, 9.77, 39.22], [5.07, 9.77, 39.21], [0.39, 12.05, 39.21], [5.08, 12.05, 36.89], [1.94, 12.05, 36.89], [3.51, 9.77, 36.89], [1.95, 9.77, 34.57], [5.07, 9.77, 34.57], [0.39, 12.05, 34.57], [5.08, 12.05, 32.25], [1.94, 12.05, 32.25], [3.51, 9.77, 32.25], [1.83, 9.77, 29.98], [5.07, 9.68, 29.98], [0.24, 12.05, 29.76], [4.8, 12.03, 27.4], [1.41, 11.63, 27.17], [3.33, 9.59, 27.65], [1.79, 0.63, 43.67], [5.23, 0.63, 43.66], [0.38, 2.91, 43.87], [5.1, 2.91, 41.54], [1.9, 2.92, 41.55], [3.51, 0.63, 41.53], [1.95, 0.63, 39.22], [5.07, 0.63, 39.21], [0.39, 2.91, 39.21], [5.08, 2.91, 36.89], [1.94, 2.92, 36.89], [3.51, 0.63, 36.89], [1.95, 0.63, 34.57], [5.07, 0.63, 34.57], [0.39, 2.91, 34.57], [5.08, 2.91, 32.25], [1.94, 2.92, 32.25], [3.51, 0.63, 32.25], [1.83, 0.63, 29.92], [5.09, 0.75, 29.95], [0.46, 2.93, 29.97], [5.32, 2.69, 27.51], [1.95, 3.4, 27.54], [3.36, 0.95, 27.67]], "largest_force_eV_per_A": 0.076}, "run_times": ["structure search with the learned potential PET-MAD and D3 (240 atoms): 1,245 s on 16 vCPUs (AMD EPYC).", "r²SCAN+rVV10 potentials and edges of a bulk crystal in our DFT code, 2 runs (3 to 12 atoms): 5 to 6 s each on 16 vCPUs (AMD EPYC).", "HSE06 band edges of a bulk crystal in our DFT code, 2 runs (3 to 12 atoms): 6 to 11 s each on 16 vCPUs (AMD EPYC, Intel Xeon).", "r²SCAN+rVV10 relaxation of a slab in our DFT code, 3 runs (72 to 240 atoms): 85 to 2,488 s each on 16 vCPUs (Intel Xeon).", "r²SCAN+rVV10 single point of a slab in our DFT code, 3 runs (72 to 240 atoms): 63 to 422 s each on 16 vCPUs (Intel Xeon)."]}